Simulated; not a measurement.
{"title": "Ta dissolved in TiSi₂", "series": ["Guests in TiSi₂, between the sites", "Guests in TiSi₂, on the Si site", "Guests in TiSi₂, on the Ti site", "Ta in silicides, between the sites", "Ta in silicides, on a metal's site", "Ta in silicides, on a non-metal's site"], "method": "Plane-wave PAW DFT in our DFT code, in a neutral periodic cell of the ideal crystal, of fixed size, at 0 K, with no zero-point energy or spin–orbit coupling. The learned potential PET-OMat-S 1.0 proposed starting structures, and gives none of the values. r²SCAN relaxed them with quicker settings: a 2×2×2 k-mesh, a smearing of 0.2 eV, coarser grids, larger cores for a host's late metals, and plane waves that fade out around 390 eV. r²SCAN's energies are single points at those structures, on a 6×6×5 mesh (interpolated from a coarser one) with that cutoff at 390 eV and a search for lower electronic and magnetic states, and are extrapolated from a smearing of 0.1 eV to none. PBEsol, RPBE and optB86b-vdW gave single points on the coarse mesh, with spin only where r²SCAN has moments and with those structures stretched to each one's own lattice, and take r²SCAN's correction for the mesh. As a second code, VASP repeated r²SCAN's single points on the coarse mesh, at 600 eV and with its own PAW datasets, and takes the same correction. It's left out where its run seems to have lost the guest's moment, or didn't converge. Tantalum has 13 valence electrons.", "definitions": "A solution energy is that of putting one guest atom in the crystal, and is positive where that costs energy. The guest comes from body-centred cubic Ta. A removed host atom goes to a reservoir at either of two limits. Each is where the host meets that pure element (hexagonal close-packed Ti; diamond-cubic Si) or, if that comes first, where the other element's vacancies cost nothing. Each method has its own limits, which are named as in r²SCAN. These are outer bounds, which ignore antisites, the host's other compounds and any that the guest would form. A relaxation volume is by how much the defect would swell the crystal at a fixed shape (which the bulk modulus also assumes), from the cell's pressure. The strain energy is roughly what that swelling would take off the solution energy, and hasn't been taken off. A route's highest saddle includes the making of any vacancy, and so is its activation energy in equilibrium, along its easiest direction. Routes and sites that aren't listed aren't compared, and may be lower.", "known_errors": "These solution energies haven't been checked against measurements. Interstitials' barriers in compounds haven't been checked against measurements. In tests, a final mesh 1.6 times as dense moved 9 solution energies by 0.03 eV on average (0.9% of their size, and 0.06 eV at most). Cells of twice the size moved 15 solution energies by 0.05 eV on average (1.4% of their size, and 0.19 eV at most). VASP in our DFT code's place moved 9 solution energies by 0.01 eV on average (0.3% of their size, and 0.03 eV at most).", "host": {"name": "TiSi₂", "structure": "the C54 phase", "space_group": "Fddd (70)", "r²SCAN lattice constants, Å": [4.779, 8.227, 8.523], "r²SCAN bulk modulus, GPa": 151, "supercell": "96 sites, at least 11.85 Å from their images", "formation energy, eV per atom": {"r²SCAN": -0.53, "PBEsol": -0.67, "RPBE": -0.52, "optB86b-vdW": -0.55, "r²SCAN in VASP": -0.52}, "r²SCAN mean Bader charges, e": {"Ti": 1.25, "Si": -0.62}, "r²SCAN chemical potentials, in eV from the pure elements'": {"Ti-rich": {"Ti": 0.0, "Si": -0.79}, "Si-rich": {"Ti": -1.59, "Si": 0.0}}}, "sites": {"on the Ti site": {"solution energy, eV": {"against pure Ti": {"r²SCAN": 0.1, "PBEsol": 0.16, "RPBE": 0.12, "optB86b-vdW": 0.19, "r²SCAN in VASP": 0.11}, "Ti-rich": {"r²SCAN": 0.1, "PBEsol": 0.16, "RPBE": 0.12, "optB86b-vdW": 0.19, "r²SCAN in VASP": 0.11}, "Si-rich": {"r²SCAN": -1.48, "PBEsol": -1.85, "RPBE": -1.43, "optB86b-vdW": -1.46, "r²SCAN in VASP": -1.46}}, "agreement": "r²SCAN, PBEsol, RPBE and optB86b-vdW put its value against pure Ti from 0.10 to 0.19 eV, a spread of 90% of r²SCAN's value.", "in r²SCAN": {"guest's nearest atoms' distances, Å": {"Si": [2.58, 2.58, 2.58, 2.58, 2.76, 2.76, 2.76, 2.76, 2.79, 2.79], "Ti": [3.19, 3.19, 3.19, 3.19]}, "guest's Bader charge, e": 0.87, "guest's Bader volume, Å³": 14.2, "guest's moment, μB": 0.0, "relaxation volume, Å³": 1.2, "those distances in the perfect crystal, Å": {"Si": [2.55, 2.55, 2.55, 2.55, 2.74, 2.74, 2.74, 2.74, 2.78, 2.78], "Ti": [3.19, 3.19, 3.19, 3.19]}, "guest's distance from the site, Å": 0.0, "largest move of a host atom, Å": 0.04, "strain energy of the fixed cell, eV": 0.0, "atoms around the guest (x y z from it, Å)": "Si -1.22 0.75 2.15; Si 1.22 0.75 -2.15; Si -1.22 -0.75 -2.15; Si 1.22 -0.75 2.15; Si -2.41 1.35 0.00; Si 2.41 -1.35 0.00; Si -2.41 -1.35 0.00; Si 2.41 1.35 0.00; Si 0.00 2.79 0.00; Si 0.00 -2.79 0.00; Ti 1.19 2.05 2.13; Ti -1.19 2.05 -2.13; Ti -1.19 -2.05 2.13; Ti 1.19 -2.05 -2.13"}}, "on the Si site": {"solution energy, eV": {"against pure Si": {"r²SCAN": 1.5, "PBEsol": 1.78, "RPBE": 1.48, "optB86b-vdW": 1.52, "r²SCAN in VASP": 1.49}, "Ti-rich": {"r²SCAN": 0.71, "PBEsol": 0.77, "RPBE": 0.71, "optB86b-vdW": 0.7, "r²SCAN in VASP": 0.7}, "Si-rich": {"r²SCAN": 1.5, "PBEsol": 1.78, "RPBE": 1.48, "optB86b-vdW": 1.52, "r²SCAN in VASP": 1.49}}, "agreement": "r²SCAN, PBEsol, RPBE and optB86b-vdW put its value against pure Si from 1.48 to 1.78 eV, a spread of 20% of r²SCAN's value.", "in r²SCAN": {"guest's nearest atoms' distances, Å": {"Ti": [2.62, 2.62, 2.73, 2.84, 2.84], "Si": [2.64, 2.64, 2.71, 2.71, 2.79, 3.02, 3.02, 3.25, 3.25]}, "guest's Bader charge, e": 0.39, "guest's Bader volume, Å³": 16.1, "guest's moment, μB": 0.0, "relaxation volume, Å³": 8.4, "those distances in the perfect crystal, Å": {"Si": [2.52, 2.52, 2.67, 2.79, 2.79, 3.19, 3.19, 3.19, 3.19], "Ti": [2.55, 2.55, 2.74, 2.74, 2.78]}, "guest's distance from the site, Å": 0.17, "largest move of a host atom, Å": 0.12, "strain energy of the fixed cell, eV": 0.02, "atoms around the guest (x y z from it, Å)": "Ti 1.24 -0.55 2.24; Ti -1.24 -0.55 -2.24; Si -1.20 0.84 2.20; Si 1.20 0.84 -2.20; Si 2.39 -1.28 0.05; Si -2.39 -1.28 -0.05; Ti 0.00 -2.73 0.00; Si 0.00 2.79 0.00; Ti 2.41 1.50 -0.02; Ti -2.41 1.50 0.02; Si 1.14 -1.84 -2.10; Si -1.14 -1.84 2.10; Si -1.17 2.17 -2.12; Si 1.17 2.17 2.12"}}, "added, as an interstitial": {"solution energy, eV": {"r²SCAN": 2.64, "PBEsol": 2.93, "RPBE": 2.71, "optB86b-vdW": 2.7, "r²SCAN in VASP": 2.62}, "agreement": "r²SCAN, PBEsol, RPBE and optB86b-vdW put it from 2.64 to 2.93 eV, a spread of 11% of r²SCAN's value.", "in r²SCAN": {"form": "The guest is on a site of Ti, 0.02 Å from its centre. Empty or shared sites: Si (2.5 Å from the guest), Si (4.5 Å from the guest). An atom of Si (2.6 Å from the guest) lies off the sites, 2.25 Å from an atom of Si. An atom of Ti (3.4 Å from the guest) lies off the sites, 2.39 Å from an atom of Si. An atom of Si (5.3 Å from the guest) lies off the sites, 2.26 Å from an atom of Si.", "guest's nearest atoms' distances, Å": {"Si": [2.57, 2.58, 2.58, 2.59, 2.75, 2.75, 2.77, 2.79, 2.81, 3.02], "Ti": [3.18, 3.2, 3.23, 3.29]}, "guest's Bader charge, e": 0.9, "guest's Bader volume, Å³": 14.5, "guest's moment, μB": 0.0, "relaxation volume, Å³": 23.8, "atoms around the guest (x y z from it, Å)": "Si 1.22 -0.71 -2.14; Si 1.21 0.75 2.15; Si -1.20 -0.73 2.17; Si -2.09 0.19 -1.51; Si 0.01 2.75 0.02; Si 2.40 -1.35 0.00; Si 2.43 1.33 0.03; Si -2.33 -1.54 0.12; Si 0.02 -2.81 0.00; Si -2.55 1.60 0.22; Ti 1.19 -2.05 2.13; Ti -1.17 2.04 2.17; Ti -1.20 -2.10 -2.14; Ti 1.35 2.16 -2.10; Ti -0.59 1.01 -3.18", "strain energy of the fixed cell, eV": 0.2}}}, "compared": {"Ti-rich": {"lowest of these sites": {"r²SCAN": "Ti site", "PBEsol": "Ti site", "RPBE": "Ti site", "optB86b-vdW": "Ti site", "r²SCAN in VASP": "Ti site"}, "each route's highest saddle over the guest on its lowest site, eV": {"as an interstitial": {"r²SCAN": 4.17, "PBEsol": 4.38, "RPBE": 4.07, "optB86b-vdW": 4.06, "r²SCAN in VASP": 4.14}}}, "Si-rich": {"lowest of these sites": {"r²SCAN": "Ti site", "PBEsol": "Ti site", "RPBE": "Ti site", "optB86b-vdW": "Ti site", "r²SCAN in VASP": "Ti site"}, "each route's highest saddle over the guest on its lowest site, eV": {"as an interstitial": {"r²SCAN": 5.76, "PBEsol": 6.39, "RPBE": 5.62, "optB86b-vdW": 5.72, "r²SCAN in VASP": 5.71}}}}, "run_times": ["r²SCAN relaxation of the perfect supercell, in our DFT code (96 atoms): 31 s on 16 vCPUs (AMD EPYC).", "r²SCAN single points at the full cutoff, on the fine mesh with a search for lower electronic states, and on the coarse mesh, in our DFT code, 8 runs (96 to 97 atoms): 373 to 509 s each on 16 vCPUs (AMD EPYC, Intel Xeon).", "single points in PBEsol, RPBE, optB86b-vdW, in our DFT code, 3 runs (96 atoms): 50 to 96 s each on 8 vCPUs (AMD EPYC).", "relaxations of a reference crystal or molecule in each functional, in our DFT code, 8 runs (1 to 8 atoms): 5 to 85 s each on 8 vCPUs (AMD EPYC).", "a search for single sites' forms with the learned potential PET-OMat-S 1.0, which only proposes structures, 2 runs (96 atoms): 38 to 43 s each on 4 vCPUs (AMD EPYC).", "r²SCAN relaxations of one site, in our DFT code, 2 runs (96 atoms): 118 to 143 s each on 8 vCPUs (Intel Xeon).", "a search for forms and paths with the learned potential PET-OMat-S 1.0, which only proposes structures, 2 runs (97 atoms): 811 to 1,115 s each on 8 vCPUs (AMD EPYC).", "a stretch of the search for the lowest path, which is many r²SCAN relaxations and elastic bands, in our DFT code, 2 runs (97 atoms): 3 to 2,808 s each on 16 vCPUs (AMD EPYC, Intel Xeon).", "r²SCAN single points at the full cutoff, on the fine mesh with a search for lower electronic states, and on the coarse mesh, in our DFT code (97 atoms): 26 s on one H100.", "single points in PBEsol, RPBE, optB86b-vdW, in our DFT code (97 atoms): 30 s on one H100."]}